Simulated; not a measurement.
{"formula": "Cs7Au4At", "space_group": "Cm", "property": "orbital make-up of the electronic states", "method": {"name": "r²SCAN, with Löwdin's projections of the states", "program": "our DFT code", "known_error": "In our tests on 61 crystals, our DFT code and VASP agreed within 0.05 eV on a centre and 1 point on a share nine times in ten, but another choice of orbitals often changes a share by 10 to 60% of itself, and typically moves a centre by 0.1 eV, or by 0.3 for an early metal's d and 0.7 for a metal's p."}, "notes": ["Our DFT code projects the states on free atoms' orbitals, made orthogonal by Löwdin's method, and our own script averages over energy, so counts and shares are approximate.", "A shell's centre is the mean energy of the middle 80% of its filled states, over all its element's atoms, and its marks are the means around their 10% and 90% points. Its count includes its share of the bonds, so a formally empty shell has one too.", "Energies are from the Fermi level, and states are counted down to −12 eV, or −17 for Cs 5p and At 6p. A shell may have gaps between its marks, so its centre is a mean and needn't be a level. Weight in a distant band can pull a mark far out, and the centre too.", "Densities of states are of both spins, and are converged to about 5%, except beside narrow peaks and in dips. Those at the Fermi level are averaged over about 0.1 eV, so beside a steep edge they take in its tail.", "The empty d shell of Cs isn't projected on, though those of Ca, Sr and Ba are. So the other atoms' figures take in part of that weight, and can read up to about a fifth higher than they would beside one of those three.", "These states are calculated without spin–orbit coupling, which would split At 6p, Au 5d and Cs 5p.", "The remaining notes are on the crystal's structure and ground state.", "Nearly all the compounds of At from which the hull is built are copies of like elements' compounds, so a missing competing phase is likelier than usual.", "Spin–orbit coupling, left out unless a result names it, is strong in At. In our r²SCAN tests it raised four astatides' formation energies by 0.2 eV per At atom, lowered KAtF₄'s by as much, and narrowed the astatides' gaps by up to 0.9 eV."], "caution": "Some of these results are doubtful; see the notes after them.", "structure": {"cell": {"a": 17.482, "b": 4.98, "c": 15.588, "beta": 106.14}, "sites": [["Cs", "2a", 0, 0, 0], ["Cs", "2a", 0.0527, 0, 0.2862], ["Cs", "2a", 0.2565, 0, 0.898], ["Cs", "2a", 0.3665, 0, 0.3941], ["Cs", "2a", 0.4957, 0, 0.6959], ["Cs", "2a", 0.6718, 0, 0.5477], ["Cs", "2a", 0.7616, 0, 0.1414], ["Au", "2a", 0.016, 0, 0.515], ["Au", "2a", 0.4088, 0, 0.131], ["Au", "2a", 0.619, 0, 0.9264], ["Au", "2a", 0.7094, 0, 0.3423], ["At", "2a", 0.8486, 0, 0.7596]], "relaxed_in": "r²SCAN", "starting_structure": "a guess, made by putting other elements into another crystal's structure, with its cell estimated from like compounds, by learned potentials and a fit to DFT's volumes"}, "values": {"filled_shells": {"Cs 5p": {"electrons_per_atom": 6.0, "centre_eV": -10.89, "lower_mark_eV": -11.1, "upper_mark_eV": -10.7}, "Au 5d": {"electrons_per_atom": 9.9, "centre_eV": -4.22, "lower_mark_eV": -4.3, "upper_mark_eV": -4.1}, "At 6p": {"electrons_per_atom": 5.7, "centre_eV": -4.1, "lower_mark_eV": -4.4, "upper_mark_eV": -3.7}}, "states_at_the_fermi_level_per_eV_per_atom": 0.72, "mean_states_per_eV_per_atom_in_ranges_from_the_fermi_level": {"−1.5 to 0 eV": 0.11, "−0.3 to 0 eV": 0.5, "0 to 0.3 eV": 0.78, "0 to 1.5 eV": 0.94}, "shares_at_the_fermi_level_percent": {"At 6p": 1, "the rest": 99}, "states_at_the_fermi_level_per_eV_per_atom_of_its_element": {"Au 5d": 0.007, "At 6p": 0.079}}, "ground_state": {"method": "r²SCAN", "program": "our DFT code", "energy_above_hull_meV_per_atom": 55, "magnetic_order": "none"}, "notes_on_the_results": {"notes": ["Within 1.5 eV of the Fermi level the density of states, per eV and atom and averaged over about 0.1 eV, is highest (1.41) at the upper end of that range. Unaveraged, it is under 0.002, as in a gap or a very light band, from about −3.09 to −0.49 eV.", "The rest of the states lies in shells that aren't named, such as most elements' outer s, or in no orbital, as between the atoms. At the Fermi level it is so large that the named shells are a poor description. Most metals' empty p shells aren't projected on, so their neighbours' counts and shares take in part of that weight."]}, "run_times": {"this_property": ["Our DFT code, r²SCAN single point with density of states (12 atoms, 192 k-points, 980-point k-mesh for the density of states): 7.7 min on 16 vCPUs (Intel Xeon)."]}}